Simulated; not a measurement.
{"formula": "LiLa3GeS7", "space_group": "P6_3", "property": "orbital make-up of the electronic states", "method": {"name": "r²SCAN, with Löwdin's projections of the states", "program": "our DFT code", "known_error": "In our tests on 61 crystals, our DFT code and VASP agreed within 0.05 eV on a centre and 1 point on a share nine times in ten, but another choice of orbitals often changes a share by 10 to 60% of itself, and typically moves a centre by 0.1 eV, or by 0.3 for an early metal's d and 0.7 for a metal's p."}, "notes": ["Our DFT code projects the states on free atoms' orbitals, made orthogonal by Löwdin's method, and our own script averages over energy, so counts and shares are approximate.", "A shell's centre is the mean energy of the middle 80% of its filled states, over all its element's atoms, and its marks are the means around their 10% and 90% points. Its count includes its share of the bonds, so a formally empty shell has one too.", "Energies are from the valence-band top, and states are counted down to −12 eV, or −17 for La 5d, Ge 4s, Ge 4p and S 3p. A shell may have gaps between its marks, so its centre is a mean and needn't be a level. Weight in a distant band can pull a mark far out, and the centre too.", "The shares of the highest filled and the lowest empty state are means over any states that are degenerate with them. Those within 0.3 eV can differ, since a flatter band nearby can outweigh that state.", "The rest of the states lies in shells that aren't named, such as most elements' outer s, or in no orbital, as between the atoms. Most metals' empty p shells aren't projected on, so their neighbours' counts and shares take in part of that weight.", "The d shell of La is wide enough to take in part of the neighbours' states, so its weight in the filled states can be too high.", "The f shell of La is empty in the free atom, so its count is mixed in from other states, and its weight in the filled states depends much on the projection.", "r²SCAN puts the empty f levels of La too low, so their share of the lowest empty states can be too high.", "The remaining notes are on the crystal's structure and ground state.", "The gap in r²SCAN is typically 20 to 30% too narrow, by our tests."], "values": {"filled_shells": {"La 5d": {"electrons_per_atom": 1.7, "centre_eV": null, "lower_mark_eV": null, "upper_mark_eV": -1.1}, "La 4f": {"electrons_per_atom": 0.2, "centre_eV": -1.36, "lower_mark_eV": -3.9, "upper_mark_eV": -0.4}, "Ge 4s": {"electrons_per_atom": 1.2, "centre_eV": -9.96, "lower_mark_eV": -13.8, "upper_mark_eV": -6.6}, "Ge 4p": {"electrons_per_atom": 2.2, "centre_eV": null, "lower_mark_eV": null, "upper_mark_eV": -2.8}, "S 3p": {"electrons_per_atom": 4.7, "centre_eV": -1.95, "lower_mark_eV": -4.2, "upper_mark_eV": -0.6}}, "shares_within_0.3_eV_of_the_valence_band_top_percent": {"S 3p": 91, "La 4f": 3, "La 5d": 3, "the rest": 2}, "shares_within_0.3_eV_of_the_conduction_band_bottom_percent": {"La 5d": 42, "S 3p": 18, "La 4f": 17, "Ge 4s": 13, "Ge 4p": 1, "the rest": 9}, "shares_of_the_highest_filled_state_percent": {"S 3p": 95, "La 4f": 2, "La 5d": 1, "the rest": 2}, "shares_of_the_lowest_empty_state_percent": {"La 5d": 73, "La 4f": 12, "S 3p": 3, "Ge 4p": 3, "the rest": 10}}, "structure": {"cell": {"a": 10.391, "c": 5.853}, "sites": [["Li", "2a", 0, 0, 0], ["La", "6c", 0.1258, 0.3569, 0.259], ["Ge", "2b", "1/3", "2/3", 0.8426], ["S", "2b", "1/3", "2/3", 0.4703], ["S", "6c", 0.0853, 0.2423, 0.7408], ["S", "6c", 0.1086, 0.5872, 0.9906]], "relaxed_in": "r²SCAN", "starting_structure": "a guess, made by putting other elements into another crystal's structure, and relaxing or resizing it with learned potentials"}, "ground_state": {"method": "r²SCAN", "program": "our DFT code", "energy_above_hull_meV_per_atom": 0, "magnetic_order": "none"}, "notes_on_the_results": {"notes": ["Part of La 5d lies far down, among the s bands, which pull its lower mark down to −11.6 eV, and can pull its centre too, which comes out at −3.30 eV, so neither is given as a value.", "Part of Ge 4p lies far down, among the s bands, which pull its lower mark down to −12.3 eV, and can pull its centre too, which comes out at −6.40 eV, so neither is given as a value."]}, "run_times": {"this_property": ["Our DFT code, r²SCAN single point with density of states (24 atoms, 45 k-points, 490-point k-mesh for the density of states): 92 s on 16 vCPUs (Intel Xeon)."]}}